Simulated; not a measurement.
{"film": "amorphous In–Ga–Zn oxide (In:Ga:Zn = 3:2:1)", "defect": "two H in an oxygen vacancy", "series": "Pairs of H in oxygen vacancies in amorphous In–Ga–Zn oxide (In:Ga:Zn = 3:2:1), from site to site", "method": "Plane-wave PAW DFT in our DFT code, at the one k-point (¼, ¼, ¼) and at the film's own fixed lattice. r²SCAN found the structures, with the middle of a smooth cutoff at 330 eV in the searches and then at 540 eV. HSE06, DD-PBE0 and HISS are single points at those structures, at 510 eV. DD-PBE0 has 1/ε∞ = 0.267 of exact exchange, by the film's calculated ε∞, and HISS is a double range-separated hybrid. An even number of electrons was relaxed without spin, and then tested for a lower magnetic state in r²SCAN, but in the hybrids only at saddles with a narrow gap. \"HSE06, relaxed\" is no single point, but has each structure converged again in HSE06. At each charge DFT relaxed starting structures about the site, and for a full shell that stayed there a learned potential proposed more. The lowest form at the site was taken, which needn't be the lowest in the cell. Where hops were searched, it then settled, step by step, into any lower minimum that it reaches with its electrons kept, either over less than 0.2 eV or, if that minimum is no hop away, by a way no higher than its lowest hop. Values are for the settled form unless they say otherwise. At charge 0 only forms with both H on metals were searched, and others may lie lower. At +2, which was searched less widely, the pair is H₂, or one H on metal with a hydroxyl near it. A hop moves an O or H by over 1.5 Å to another site, or changes what an H is bonded to. It keeps any trapped electrons at every minimum and saddle on its way, and in r²SCAN has a barrier back of at least 0.15 eV. Its barrier is r²SCAN's highest saddle over the start, with no zero-point energy or correction for images. Where it has several, those within 0.1 eV of that one were tested too, and some lower ones, as where its prefactor is large. Its rate adds the waiting time over any of them that lengthens the wait by a quarter or more in some method. An untested one may still be the slowest. A rate is along that one way, and counts no time in any minimum but the start. A hop's end may fall further. A single hop may be undone, so these aren't the activation energies of diffusion. Climbing-image nudged elastic bands (NEBs) ran towards the likeliest neighbouring minima. A saddle was sought at each hump, and any that converged was relaxed down both sides, until saddles, or NEBs with no hump, joined the two ends, or a few rounds had run. The lowest hops found are given, with each sort of end in turn. Rates are from harmonic transition-state theory with quantum modes and no thermal expansion, times Skodje and Truhlar's tunnelling factor for a parabolic barrier. A prefactor is one saddle's rate divided by exp(−barrier/kT), so it includes the zero-point energy, which the barrier leaves out. Every method's rate has r²SCAN's prefactor, in which any other mode within 15 cm⁻¹ of zero counts as 15. The modes are the whole cell's, at the lower cutoff. Structures and charges are r²SCAN's. In, Ga and Zn count as bonded to O within 2.65, 2.35 and 2.5 Å, and to H within 2.45, 2.2 and 2.25. A bond to O is broken or made if it passes that by 0.15 Å on both sides. Coordinates are in Å from the O, the vacant site, the H or the middle of two H.", "film's_making": "The film is modelled by 8 cubic, periodic and stoichiometric cells of 174 atoms, with no surface and no hydrogen of their own. A learned potential cooled each from a melt, at 10 K/ps from 1,900 to 700 K, at no pressure. r²SCAN relaxed the cells to zero pressure, though a cube keeps a shear stress of about 1 GPa, and aged them: it put a vacancy (neutral, and +2) or a proton at each O, or a hydride beside each metal atom, relaxed, undid that and relaxed again, and kept any form that was over 0.04 eV lower with no O–O or metal–metal bond. A wider search can still find lower ones. A sputtered or ALD film isn't made so, and its structure may differ.", "known_errors": "At 34 sites r²SCAN's search was repeated with twice the effort and another seed. Of their 50 lowest barriers, 37 stayed within 0.05 eV. The rest moved by a median of 24%, and three several-fold, mostly as the defect began in another form. At the full cutoff and with opposite finite differences, 12 hops' r²SCAN prefactors moved by 0.08 of a decade (root mean square; 20%), but the harmonic approximation itself wasn't tested. Converged again in cells eight times as large, in r²SCAN at the lower cutoff, 61 barriers moved by 0.10 eV (root mean square; 12% of their mean), and most where the defect rearranges the film widely. Nine more had saddles whose filled level lay over r²SCAN's conduction edge or within 0.3 eV of it, and at least four of those ionised. Even with their electrons kept at the defect, the nine fell by 25% on average (17% in HSE06 at those structures), and two by over 75%. At the same structures, 31 r²SCAN barriers differed in VASP by 0.05 eV (root mean square; 6%). Against the RPA at the same structures, 36 barriers of defects with H were on average 12% lower in r²SCAN, and 7 to 8% in HSE06 and DD-PBE0, while HISS's scattered by 12%. For 24 of bare vacancies, the root mean square difference was 5% in HSE06 and DD-PBE0, 10% in r²SCAN and 14% in HISS.", "lab_check": "We found no measured barrier or rate that is known to be this defect's, so these values are unchecked. Models of films' anneals and transistors' drift that were built on like calculations have missed their tests against measurements.", "cell": {"atoms": "In36 Ga24 Zn12 O102", "side_Å": 13.07, "film's_density_g/cm³": 6.15}, "site": "cell 7, site 80 (In2Ga2), an O that was chosen at random, apart from its cell's others", "charges": [{"charge": "0", "start": {"vacant_O_site_in_the_perfect_film": {"its_metals_(and_how_many_O_each_has)": "Ga at 1.88 Å (4 O), Ga at 1.89 Å (4 O), In at 2.25 Å (6 O), In at 2.29 Å (6 O)", "Bader_charge_e": -1.33, "electron's_potential_energy_over_the_mean_at_O_eV": -0.44}, "hydrogen_is": "two H on metals", "hydrogen": [{"nearest_O_Å": 2.387, "its_metals": "Ga at 1.58 Å (3 O), Ga at 1.79 Å (3 O)", "other_H_Å": 2.175, "Bader_charge_e": -0.45}, {"nearest_O_Å": 2.46, "its_metals": "Ga at 1.68 Å (3 O), In at 1.92 Å (5 O)", "other_H_Å": 2.175, "Bader_charge_e": -0.44}]}, "search": "61 relaxations at neighbouring places, 32 NEBs and 35 saddles", "ionising": "It can give electrons to the conduction band, as it becomes one H on metal and a hydroxyl. In r²SCAN the lowest such way found has its top 0.90 eV over the start. That is only an upper bound, and has no rate, since the band lies well over its true edge at this k-point.", "hops": [{"hop": "H moves among the metals", "saddles_on_the_way": 2, "H_moves_Å": [0.54, 3.59], "film's_change": {"furthest_move": "O by 0.91 Å", "move_over_0.5_Å": "1 O", "bonds_made": "1 In–O"}, "saddle": {"its_unstable_mode_moves_most": "H", "hydrogen": [{"nearest_O_Å": 2.597, "its_metals": "Ga at 1.69 Å (3 O), Ga at 1.73 Å (3 O)", "other_H_Å": 3.136, "Bader_charge_e": -0.46}, {"nearest_O_Å": 2.256, "its_metals": "Ga at 1.66 Å (3 O)", "other_H_Å": 3.136, "Bader_charge_e": -0.44}], "atoms_within_3.5_Å_of_the_moving_H_xyz": "H 0.00 0.00 0.00; Ga 0.22 1.19 1.13; O -1.69 1.08 1.03; O 2.12 0.86 0.45; Zn 0.22 -1.90 -1.57; O 1.37 -2.10 -0.03; In -2.22 0.29 -1.29; Ga 2.32 -0.96 0.99; O 1.45 0.19 -2.49; O -1.13 -1.03 -2.60; H 0.47 2.90 1.09; O -2.89 -1.23 -0.06; In 2.02 1.90 -1.52; O 0.46 1.11 2.97; Ga -2.65 -0.55 1.74; O -1.26 1.58 -2.63", "imaginary_wavenumber_cm⁻¹": 204}, "end": {"hydrogen_is": "two H on metals", "hydrogen": [{"nearest_O_Å": 2.584, "its_metals": "Ga at 1.64 Å (3 O), Ga at 1.82 Å (3 O)", "other_H_Å": 3.618, "Bader_charge_e": -0.47}, {"nearest_O_Å": 2.357, "its_metals": "Ga at 1.80 Å (3 O), Ga at 1.83 Å (5 O)", "other_H_Å": 3.618, "Bader_charge_e": -0.52}]}, "end_over_the_start_eV": {"r²SCAN": 0.0, "HSE06": -0.06, "DD-PBE0": -0.06, "HISS": -0.06, "HSE06, relaxed": -0.04}, "barrier_eV": {"r²SCAN": 0.73, "HSE06": 0.77, "DD-PBE0": 0.78, "HISS": 0.86, "HSE06, relaxed": 0.79}, "barrier's_range_across_methods": {"eV": 0.13, "percent_of_their_mean": 16}, "zero-point_change_eV": -0.05, "rates": {"100 °C": {"prefactor_THz": 13.0, "log10_of_the_rate_per_second": {"r²SCAN": 3.3, "HSE06": 2.7, "DD-PBE0": 2.6, "HISS": 1.5, "HSE06, relaxed": 2.4}, "range_in_decades": 1.7, "H's_rate_over_D's": 1.6}, "250 °C": {"prefactor_THz": 9.8, "log10_of_the_rate_per_second": {"r²SCAN": 6.0, "HSE06": 5.5, "DD-PBE0": 5.5, "HISS": 4.7, "HSE06, relaxed": 5.3}, "range_in_decades": 1.2, "H's_rate_over_D's": 1.4}, "400 °C": {"prefactor_THz": 8.4, "log10_of_the_rate_per_second": {"r²SCAN": 7.5, "HSE06": 7.1, "DD-PBE0": 7.1, "HISS": 6.5, "HSE06, relaxed": 7.0}, "range_in_decades": 1.0, "H's_rate_over_D's": 1.3}}}, {"hop": "H moves among the metals", "saddles_on_the_way": 1, "H_moves_Å": [0.33, 3.15], "film's_change": {"furthest_move": "O by 1.18 Å", "move_over_0.5_Å": "4 O and 1 Ga", "bonds_broken": "2 In–O and 1 Ga–O", "bonds_made": "2 In–O"}, "saddle": {"its_unstable_mode_moves_most": "H", "hydrogen": [{"nearest_O_Å": 2.579, "its_metals": "Ga at 1.66 Å (3 O), Ga at 1.76 Å (3 O)", "other_H_Å": 3.274, "Bader_charge_e": -0.46}, {"nearest_O_Å": 2.241, "its_metals": "In at 1.73 Å (4 O), In at 1.98 Å (5 O)", "other_H_Å": 3.274, "Bader_charge_e": -0.37}], "atoms_within_3.5_Å_of_the_moving_H_xyz": "H 0.00 0.00 0.00; In -0.40 1.52 -0.73; In 0.51 0.19 1.91; O -1.77 -1.36 -0.18; Ga -0.12 -2.22 -0.53; O 1.29 -1.17 -1.55; O 0.77 -1.83 1.29; O 0.61 2.12 1.01; O -1.10 0.32 -2.53; Ga 2.67 -0.15 -0.90; O 2.79 -0.25 0.92; O -1.44 -0.23 2.87; H 2.71 1.50 -1.06; Zn -2.67 -0.79 -1.78; O -2.38 2.38 -0.30; In -2.88 -1.11 1.59", "imaginary_wavenumber_cm⁻¹": 176}, "end": {"hydrogen_is": "two H on metals", "hydrogen": [{"nearest_O_Å": 2.563, "its_metals": "Ga at 1.61 Å (3 O), Ga at 1.65 Å (3 O)", "other_H_Å": 4.664, "Bader_charge_e": -0.47}, {"nearest_O_Å": 2.25, "its_metals": "In at 1.86 Å (5 O), In at 1.93 Å (5 O)", "other_H_Å": 4.664, "Bader_charge_e": -0.44}]}, "end_over_the_start_eV": {"r²SCAN": 0.22, "HSE06": 0.16, "DD-PBE0": 0.15, "HISS": 0.08, "HSE06, relaxed": 0.17}, "barrier_eV": {"r²SCAN": 0.85, "HSE06": 0.89, "DD-PBE0": 0.89, "HISS": 0.97, "HSE06, relaxed": 0.88}, "barrier's_range_across_methods": {"eV": 0.12, "percent_of_their_mean": 13}, "zero-point_change_eV": -0.04, "rates": {"100 °C": {"prefactor_THz": 13.0, "log10_of_the_rate_per_second": {"r²SCAN": 1.6, "HSE06": 1.1, "DD-PBE0": 1.0, "HISS": 0.0, "HSE06, relaxed": 1.2}, "range_in_decades": 1.6, "H's_rate_over_D's": 1.3}, "250 °C": {"prefactor_THz": 11.0, "log10_of_the_rate_per_second": {"r²SCAN": 4.8, "HSE06": 4.5, "DD-PBE0": 4.4, "HISS": 3.6, "HSE06, relaxed": 4.5}, "range_in_decades": 1.1, "H's_rate_over_D's": 1.2}, "400 °C": {"prefactor_THz": 9.8, "log10_of_the_rate_per_second": {"r²SCAN": 6.6, "HSE06": 6.4, "DD-PBE0": 6.3, "HISS": 5.7, "HSE06, relaxed": 6.4}, "range_in_decades": 0.9, "H's_rate_over_D's": 1.2}}}, {"hop": "from two H on metals to one H on metal and a hydroxyl", "saddles_on_the_way": 4, "H_moves_Å": [0.19, 2.11], "film's_change": {"furthest_move": "Ga by 2.06 Å", "move_over_0.5_Å": "1 Ga, 4 In and 4 O", "bonds_broken": "7 In–O and 1 Ga–O", "bonds_made": "7 In–O and 1 Ga–O"}, "saddle": {"its_unstable_mode_moves_most": "H", "hydrogen": [{"nearest_O_Å": 2.553, "its_metals": "Ga at 1.67 Å (3 O), Ga at 1.67 Å (3 O)", "other_H_Å": 2.489, "Bader_charge_e": -0.5}, {"nearest_O_Å": 2.257, "its_metals": "In at 1.67 Å (3 O)", "other_H_Å": 2.489, "Bader_charge_e": -0.23}], "atoms_within_3.5_Å_of_the_moving_H_xyz": "H 0.00 0.00 0.00; In -0.61 1.14 1.05; O -0.33 -2.15 0.61; O 1.44 1.43 -1.40; H 1.93 0.94 1.25; O -0.41 -0.63 -2.55; In -1.41 -2.02 -1.20; Ga 0.07 1.13 -2.60; O -2.77 -0.51 -0.45; In 2.65 -0.25 -1.48; O -2.07 2.39 0.14; O 2.86 -1.40 0.40; Ga 2.73 -0.36 1.95; O -1.56 2.02 -2.22; O -0.88 1.19 3.05; O 0.55 3.16 1.13; Ga -2.97 1.09 -1.27", "imaginary_wavenumber_cm⁻¹": 93}, "end": {"hydrogen_is": "one H on metal and a hydroxyl", "hydrogen": [{"nearest_O_Å": 2.544, "its_metals": "Ga at 1.67 Å (3 O), Ga at 1.67 Å (3 O)", "other_H_Å": 3.105, "Bader_charge_e": -0.5}, {"nearest_O_Å": 0.967, "next_O_Å": 2.62, "between_those_O_Å": 3.43, "nearest_O's_metals": "Ga at 1.93 Å (5 O), In at 2.25 Å (6 O)", "other_H_Å": 3.105, "Bader_charge_e": 0.56}], "trapped_electrons": {"of_the_highest_filled_level": "In with 2 O has 36% (and gains 1.03 e)"}}, "end_over_the_start_eV": {"r²SCAN": -0.46, "HSE06": -0.59, "DD-PBE0": -0.57, "HISS": -0.44, "HSE06, relaxed": -0.56}, "barrier_eV": {"r²SCAN": 1.09, "HSE06": 1.06, "DD-PBE0": 1.06, "HISS": 1.13, "HSE06, relaxed": 1.09}, "barrier's_range_across_methods": {"eV": 0.07, "percent_of_their_mean": 7}, "zero-point_change_eV": -0.02, "other_saddles_that_slow_it": [{"over_r²SCAN's_highest_eV": {"r²SCAN": -0.07, "HSE06": -0.06, "DD-PBE0": -0.06, "HISS": -0.07}, "imaginary_wavenumber_cm⁻¹": 98, "zero-point_change_eV": 0.01, "prefactor_THz": {"100 °C": 2.7, "250 °C": 3.1, "400 °C": 3.3}}], "rates": {"100 °C": {"prefactor_THz": 6.6, "log10_of_the_rate_per_second": {"r²SCAN": -2.1, "HSE06": -1.6, "DD-PBE0": -1.7, "HISS": -2.6, "HSE06, relaxed": -2.0}, "range_in_decades": 1.0, "H's_rate_over_D's": 1.0}, "250 °C": {"prefactor_THz": 6.7, "log10_of_the_rate_per_second": {"r²SCAN": 2.1, "HSE06": 2.4, "DD-PBE0": 2.4, "HISS": 1.7, "HSE06, relaxed": 2.1}, "range_in_decades": 0.7, "H's_rate_over_D's": 1.0}, "400 °C": {"prefactor_THz": 6.8, "log10_of_the_rate_per_second": {"r²SCAN": 4.4, "HSE06": 4.7, "DD-PBE0": 4.6, "HISS": 4.1, "HSE06, relaxed": 4.4}, "range_in_decades": 0.5, "H's_rate_over_D's": 1.0}}, "notes": ["At the end, in r²SCAN, the highest filled level lies over the conduction edge or within 0.3 eV of it, so in a larger cell the band may take its electrons.", "Its rates, and H's over D's (in r²SCAN), count the other saddle given too, while the barrier and the prefactor beside them are those of r²SCAN's highest alone. A height over it is from single points at both saddles, as the search left them, with spin tested only at a narrow gap. Relaxed HSE06 takes HSE06's."]}]}], "note_on_the_runs": "A run of rough relaxations has up to four, with the time of all and the steps of the longest.", "run_times": ["rough r²SCAN relaxations of a search, in our DFT code, 16 runs (175 atoms): 381 to 4,041 s each on 4 vCPUs (AMD EPYC, Intel Xeon).", "rough r²SCAN bands, with their saddles and descents, in our DFT code, 32 runs (175 atoms): 234 to 6,744 s each on 4 vCPUs (AMD EPYC, Intel Xeon).", "r²SCAN saddle search and single point, in our DFT code, 4 runs (175 atoms): 414 to 778 s each on 8 vCPUs (AMD EPYC, Intel Xeon).", "single points in HSE06, DD-PBE0, HISS, with the search for lower states, in our DFT code, 6 runs (175 atoms): 42 to 70 s each on one H100.", "HSE06 saddle search and single point, in our DFT code, 3 runs (175 atoms): 38 to 53 s each on one H100.", "r²SCAN relaxation and single point, in our DFT code, 3 runs (175 atoms): 202 to 796 s each on 8 vCPUs (AMD EPYC, Intel Xeon).", "HSE06 relaxation and single point, in our DFT code, 3 runs (175 atoms): 25 to 29 s each on one H100.", "the whole cell's rough r²SCAN force constants, by finite differences, in our DFT code, 5 runs (175 atoms): 199 to 297 s each on one H100.", "single points in r²SCAN, HSE06, DD-PBE0, HISS, with the search for lower states, in our DFT code, 2 runs (175 atoms): 42 to 43 s each on one H100."]}